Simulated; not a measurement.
{"film": "amorphous In–Ga–Zn oxide (In:Ga:Zn = 5:1:6)", "defect": "one added Cl", "series": "Added Cl atoms in amorphous In–Ga–Zn oxide (In:Ga:Zn = 5:1:6), from site to site", "method": "Plane-wave PAW DFT in our DFT code, at the one k-point (¼, ¼, ¼) and at the film's own fixed lattice. r²SCAN found the structures, with the middle of a smooth cutoff at 330 eV in the searches and then at 540 eV. HSE06, DD-PBE0 and HISS are single points at those structures, at 510 eV. DD-PBE0 has 1/ε∞ = 0.256 of exact exchange, by the film's calculated ε∞, and HISS is a double range-separated hybrid. An even number of electrons was relaxed without spin, and then tested for a lower magnetic state in r²SCAN, but not in the hybrids. \"HSE06, relaxed\" is no single point, but has each structure converged again in HSE06. At each charge DFT relaxed starting structures about the site. Where a first round of those gave a form of the wanted sort, with an even number of electrons, a learned potential proposed more. The lowest form of that sort was taken, which needn't be the lowest in the cell. Where hops were searched, it then settled, step by step, into any lower minimum that it reaches with its charge kept, either over less than 0.2 eV or, if that minimum is no hop away, by a way no higher than its lowest hop. The film wasn't annealed about it. Only the ion Cl⁻ was searched, between the film's atoms or in the place of an O that it pushes out. The first starts lay within about 3.5 Å of the chosen O, and were followed wherever they relaxed to. A hop moves the defect by over 1.5 Å, or changes which anions are bonded to each other. It keeps its charge all the way, and in r²SCAN has a barrier back of at least 0.15 eV. Ways on which the charge leaves for a band weren't aimed at, and don't count. A move of under 2.5 Å counts only if the ion both loses a metal and gains one. Changing places with an O was hardly searched. A hop may only cross the void that it's in, and leaving that can take several times as much, so the lowest doesn't show how mobile it is. A hop's barrier is r²SCAN's highest saddle over the start, with no zero-point energy or correction for images. Where it has several, those within 0.1 eV of that one were tested too, and some lower ones, as where its prefactor is large. Its rate adds the waiting time over any of them that lengthens the wait by a quarter or more in some method. An untested one may still be the slowest. A rate is along that one way, and counts no time in any minimum but the start. A hop's end may fall further. A single hop may be undone, so these aren't the activation energies of diffusion. Climbing-image nudged elastic bands (NEBs) ran towards the likeliest neighbouring minima. A saddle was sought at each hump, and any that converged was relaxed down both sides, until saddles, or NEBs with no hump, joined the two ends, or a few rounds had run. The lowest hops found are given, with each sort of end in turn. Rates are from harmonic transition-state theory with quantum modes and no thermal expansion, times Skodje and Truhlar's tunnelling factor for a parabolic barrier. A prefactor is one saddle's rate divided by exp(−barrier/kT), so it includes the zero-point energy, which the barrier leaves out. Every method's rate has r²SCAN's prefactor, in which any other mode within 15 cm⁻¹ of zero counts as 15. The modes are the whole cell's, at the lower cutoff. Structures and charges are r²SCAN's. A way that was still unjoined after a few rounds of NEBs was dropped, unless those put it under every joined hop, in which case more were run. In, Ga and Zn count as bonded to O, F or N within 2.65, 2.35 and 2.5 Å, and to Cl within 0.35 more. Two anions are bonded within 2.1 Å, or 2.3 with Cl. A metal's count of O leaves out an added O₂. Its bond to O is broken or made if it passes that length by 0.15 Å on both sides.", "film's_making": "The film is modelled by 7 cubic, periodic and stoichiometric cells of 162 atoms, with no surface and no hydrogen of their own. A learned potential cooled each from a melt, at 10 K/ps from 1,900 to 700 K, at no pressure. 1 more of this film's cells was dropped for beginning to crystallise. r²SCAN relaxed the cells to zero pressure, though a cube keeps a shear stress of about 1 GPa, and aged them: it put a vacancy (neutral, and +2) or a proton at each O, or a hydride beside each metal atom, relaxed, undid that and relaxed again, and kept any form that was over 0.04 eV lower with no O–O or metal–metal bond. A wider search can still find lower ones. A sputtered or ALD film isn't made so, and its structure may differ.", "known_errors": "At 14 sites of seven such defects in two compositions, r²SCAN's search was repeated with about twice the starts and paths. Two, of F and Cl in an O's place, found lower starts and hadn't ended. Of the others' 14 lowest barriers, eight stayed within 0.05 eV, and six fell, by 3 to 23%, so a lower hop is often missed. Converged again in cells four times as large, in r²SCAN at the lower cutoff, 13 barriers moved by 0.06 eV (root mean square; 4% of their mean), and one of them by about 20%. Another, which moves 26 atoms, didn't converge there. At the same structures, 94 r²SCAN barriers, none of them O₂'s, differed in VASP by 0.05 eV (root mean square; 4% of their mean), and the oxide ion's by 9%. Against the RPA at the same structures, 131 barriers of F, Cl, N₂ and the oxide ion differed by 8% in r²SCAN, 4% in HSE06, 5% in DD-PBE0 and 14% in HISS (root mean squares, over their mean of 1.3 eV). These defects' prefactors weren't tested, and nor was the harmonic approximation.", "lab_check": "We know of no measured barrier or rate that is surely this defect's, so these values are unchecked.", "cell": {"atoms": "In30 Ga6 Zn36 O90", "side_Å": 12.75, "film's_density_g/cm³": 6.14}, "site": "cell 4, site 151, an O that was chosen at random, apart from its cell's others", "charges": [{"charge": "−1", "start": {"it_is": "a chloride ion", "its_anions": [{"atom": "Cl", "its_metals_(and_how_many_O_each_has)": "Ga at 2.56 Å (4 O), Zn at 2.61 Å (4 O), Zn at 2.75 Å (5 O), In at 2.87 Å (6 O), In at 2.97 Å (4 O)", "Bader_charge_e": -0.7}]}, "search": "21 relaxations at neighbouring places, 33 NEBs and 31 saddles, some of which may be the same", "hops": [{"hop": "Cl moves to another place", "its_move_Å": 2.34, "its_metals": {"kept": "InZn", "lost": "InGaZn", "gained": "InZn"}, "saddles_on_the_way": 2, "film's_change": {"furthest_move": "O by 3.16 Å", "move_over_0.5_Å": "5 O, 1 Cl, 1 In and 1 Zn", "bonds_broken": "3 In–O and 1 Zn–O", "bonds_made": "3 In–O"}, "saddle": {"its_unstable_mode_moves_most": "O", "its_anions": [{"atom": "Cl", "its_metals_(and_how_many_O_each_has)": "Zn at 2.51 Å (3 O), Zn at 2.59 Å (4 O), In at 2.63 Å (4 O)", "Bader_charge_e": -0.7}], "moving_O's_metals": "Zn at 1.93 Å (4 O), In at 2.13 Å (5 O), In at 2.25 Å (6 O)", "atoms_within_3.5_Å_of_the_moving_O_xyz": "O 0.00 0.00 0.00; Zn -1.24 1.32 0.66; In 2.06 0.34 -0.40; In -1.11 -0.07 -1.95; O 1.33 -0.54 -2.22; O -1.03 -2.12 -1.40; O -2.28 1.34 -1.01; In -1.08 -2.63 0.57; O 2.32 0.48 1.69; O 0.14 2.45 1.58; Ga 0.73 -2.28 -1.97; Cl -2.67 -0.71 1.41; In 0.66 0.85 2.94; O 2.23 2.41 -0.86", "imaginary_wavenumber_cm⁻¹": 58}, "end": {"it_is": "a chloride ion", "its_anions": [{"atom": "Cl", "its_metals_(and_how_many_O_each_has)": "Zn at 2.44 Å (3 O), Zn at 2.52 Å (4 O), In at 2.60 Å (4 O), In at 2.83 Å (5 O)", "Bader_charge_e": -0.68}]}, "end_over_the_start_eV": {"r²SCAN": 0.59, "HSE06": 0.67, "DD-PBE0": 0.67, "HISS": 0.65, "HSE06, relaxed": 0.67}, "barrier_eV": {"r²SCAN": 0.76, "HSE06": 0.91, "DD-PBE0": 0.91, "HISS": 1.03, "HSE06, relaxed": 0.91}, "barrier's_range_across_methods": {"eV": 0.27, "percent_of_their_mean": 30}, "zero-point_change_eV": -0.02, "rates": {"100 °C": {"prefactor_THz": 9.6, "log10_of_the_rate_per_second": {"r²SCAN": 2.7, "HSE06": 0.7, "DD-PBE0": 0.7, "HISS": -0.9, "HSE06, relaxed": 0.7}, "range_in_decades": 3.7}, "250 °C": {"prefactor_THz": 9.2, "log10_of_the_rate_per_second": {"r²SCAN": 5.6, "HSE06": 4.2, "DD-PBE0": 4.2, "HISS": 3.0, "HSE06, relaxed": 4.2}, "range_in_decades": 2.6}, "400 °C": {"prefactor_THz": 9.1, "log10_of_the_rate_per_second": {"r²SCAN": 7.3, "HSE06": 6.2, "DD-PBE0": 6.1, "HISS": 5.2, "HSE06, relaxed": 6.2}, "range_in_decades": 2.0}}}, {"hop": "Cl moves to another place", "its_move_Å": 4.16, "its_metals": {"kept": "In", "lost": "InGaZn2", "gained": "InZn2"}, "saddles_on_the_way": 2, "film's_change": {"furthest_move": "Cl by 4.16 Å", "move_over_0.5_Å": "1 Cl, 3 O, 1 Zn and 1 In", "bonds_broken": "2 Zn–O", "bonds_made": "3 In–O"}, "saddle": {"its_unstable_mode_moves_most": "Cl", "its_anions": [{"atom": "Cl", "its_metals_(and_how_many_O_each_has)": "Zn at 2.35 Å (4 O), In at 2.43 Å (4 O), Zn at 2.54 Å (3 O)", "Bader_charge_e": -0.67}], "atoms_within_3.5_Å_of_the_moving_Cl_xyz": "Cl 0.00 0.00 0.00; Zn -0.56 1.56 1.67; In 0.68 -0.63 -2.24; Zn -1.20 -2.23 -0.19; O -0.84 -0.09 2.68; O -1.18 -1.69 -2.08; O -2.37 1.59 0.86; O 2.11 -1.72 -1.27; O 0.09 -2.82 1.07; O 1.71 1.33 -2.16; O 0.52 2.93 0.89; In 2.28 2.27 -0.09; Zn 2.03 -2.60 0.40", "imaginary_wavenumber_cm⁻¹": 51}, "end": {"it_is": "a chloride ion", "its_anions": [{"atom": "Cl", "its_metals_(and_how_many_O_each_has)": "Zn at 2.33 Å (3 O), In at 2.56 Å (4 O), Zn at 2.59 Å (4 O), In at 2.98 Å (6 O)", "Bader_charge_e": -0.68}]}, "end_over_the_start_eV": {"r²SCAN": 1.06, "HSE06": 1.25, "DD-PBE0": 1.25, "HISS": 1.39, "HSE06, relaxed": 1.24}, "barrier_eV": {"r²SCAN": 1.25, "HSE06": 1.44, "DD-PBE0": 1.45, "HISS": 1.62, "HSE06, relaxed": 1.44}, "barrier's_range_across_methods": {"eV": 0.36, "percent_of_their_mean": 25}, "zero-point_change_eV": -0.02, "rates": {"100 °C": {"prefactor_THz": 3.9, "log10_of_the_rate_per_second": {"r²SCAN": -4.3, "HSE06": -6.9, "DD-PBE0": -7.0, "HISS": -9.2, "HSE06, relaxed": -6.9}, "range_in_decades": 4.9}, "250 °C": {"prefactor_THz": 3.6, "log10_of_the_rate_per_second": {"r²SCAN": 0.5, "HSE06": -1.3, "DD-PBE0": -1.4, "HISS": -3.0, "HSE06, relaxed": -1.3}, "range_in_decades": 3.5}, "400 °C": {"prefactor_THz": 3.5, "log10_of_the_rate_per_second": {"r²SCAN": 3.2, "HSE06": 1.7, "DD-PBE0": 1.7, "HISS": 0.4, "HSE06, relaxed": 1.8}, "range_in_decades": 2.7}}}], "barriers_of_the_other_hops_that_were_found,_in_r²SCAN_at_the_lower_cutoff_eV": [1.65, 2.35, 2.64]}], "note_on_the_runs": "A run of rough relaxations has up to four, with the time of all and the steps of the longest.", "run_times": ["rough r²SCAN relaxations of a search, in our DFT code, 6 runs (163 atoms): 181 to 1,190 s each on 4 vCPUs (AMD EPYC, Intel Xeon).", "rough r²SCAN bands, with their saddles and descents, in our DFT code, 33 runs (163 atoms): 527 to 9,508 s each on 4 vCPUs (AMD EPYC, Intel Xeon).", "r²SCAN saddle search and single point, in our DFT code, 2 runs (163 atoms): 420 to 594 s each on 8 vCPUs (Intel Xeon).", "single points in HSE06, DD-PBE0, HISS, with the search for lower states, in our DFT code, 4 runs (163 atoms): 38 to 42 s each on one H100.", "HSE06 saddle search and single point, in our DFT code, 2 runs (163 atoms): 32 to 35 s each on one H100.", "r²SCAN relaxation and single point, in our DFT code, 2 runs (163 atoms): 390 to 610 s each on 8 vCPUs (Intel Xeon).", "HSE06 relaxation and single point, in our DFT code, 2 runs (163 atoms): 25 to 34 s each on one H100.", "the whole cell's rough r²SCAN force constants, by finite differences, in our DFT code, 3 runs (163 atoms): 199 to 205 s each on one H100."]}